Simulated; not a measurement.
{"formula": "BaSrBi4", "space_group": "Pm", "property": "plasma frequency and Fermi velocity", "method": {"name": "r²SCAN+rVV10", "program": "The DFT code and BoltzTraP2 26.3.1", "known_error": "In our tests on 28 metals, its plasma frequencies missed the measured ones by 13% in the median and were mostly too high, most of all in the magnets Fe and FeSn, at 1.7 and 2.6 times the measured."}, "notes": ["BoltzTraP2 interpolated the bands from 5580 irreducible k-points. The sums over the Fermi surface are at 300 K, without spin–orbit coupling. The plasma frequency is Drude's, unscreened. All electrons are taken to have one mean free path λ, which isn't calculated. Correlations that make electrons heavier are left out."], "values": {"plasma_frequency_eV": 1.63, "rms_fermi_velocity_1e5_m_per_s": 4.64, "resistivity_times_mean_free_path_1e-16_ohm_m2": 94.4, "lowest_plasma_frequency_eV": 0.93, "highest_plasma_frequency_eV": 2.16, "resistivity_times_mean_free_path_along_best_axis_1e-16_ohm_m2": 59.1, "resistivity_times_mean_free_path_along_worst_axis_1e-16_ohm_m2": 228}, "structure": {"cell": {"a": 5.088, "b": 4.583, "c": 9.43, "beta": 103.21}, "sites": [["Ba", "1a", 0, 0, 0], ["Sr", "1b", 0.1715, 0.5, 0.4121], ["Bi", "1a", 0.389, 0, 0.7186], ["Bi", "1a", 0.6401, 0, 0.337], ["Bi", "1b", 0.546, 0.5, 0.107], ["Bi", "1b", 0.7739, 0.5, 0.6779]], "relaxed_in": "r²SCAN+rVV10", "starting_structure": "a guess, made by putting other elements into another crystal's structure, and relaxing or resizing it with learned potentials"}, "ground_state": {"method": "r²SCAN+rVV10", "program": "dft", "energy_above_hull_meV_per_atom": 3, "magnetic_order": "none"}, "notes_on_the_results": {"notes": ["The plasma frequency is 2.16 eV along b, 1.55 at 7° from a and 0.93 at 7° from the normal to the ab plane, with a root mean square of 1.63. On their own k-mesh, these sums have 0.17 states per eV and atom at the Fermi level.", "The resistivity times λ is 59.1 × 10⁻¹⁶ Ω m² along b, 95.2 at 3° from a and 228 at 3° from the normal to the ab plane, with a harmonic mean of 94.4.", "The remaining notes are on the crystal's structure and ground state.", "Spin–orbit coupling takes the ground state's density of states at the Fermi level from 0.17 to 0.23 per eV per atom."]}, "run_times": {"this_property": ["r²SCAN+rVV10 single point with band energies, 2 runs (6 atoms, 224 k-points): 15 s (bands at 111 k-points) and 19 s (bands at 268 k-points) on 16 vCPUs (AMD EPYC).", "BoltzTraP2, band interpolation and Boltzmann transport, 4 runs (6 atoms): from 3 s (3 bands, 111 irreducible k-points) to 27 s (4 bands, 1,989 irreducible k-points) on 4 vCPUs (AMD EPYC), summing to 40 s.", "BoltzTraP2, band interpolation and Boltzmann transport (6 atoms, 4 bands, 5,580 irreducible k-points): 71 s on 32 vCPUs (Intel Xeon).", "r²SCAN+rVV10 single point with band energies, 8 runs (6 atoms, 224 k-points): from 18 s (bands at 320 k-points) to 68 s (bands at 2,790 k-points) on 16 vCPUs (AMD EPYC), summing to 4.8 min.", "Together these used 2.1 vCPU-hours."]}}